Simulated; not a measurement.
{"formula": "HfAs2O7", "space_group": "C2/c", "property": "infrared spectrum", "method": {"name": "r²SCAN, from the harmonic vibrations at Γ and the Born charges", "program": "dft", "known_error": "In our tests of r²SCAN on 200 measured infrared and Raman lines of 41 crystals, half of the frequencies were within 1.6% and nine in ten within 7%, soft ones worst, but no intensity was compared with a measurement."}, "notes": ["By symmetry, the optical modes are 13Ag + 14Bg, seen in Raman spectra alone; and 15Au + 15Bu, seen in infrared spectra alone.", "Only a few kinds of bond are examined in naming a mode's motion, so it may also stretch others.", "The lines are at their harmonic, transverse frequencies. Stability away from Γ wasn't calculated. Intensities are areas, averaged over directions and for a mole of the formula as it's written. A relative one has the largest as 100, and is null where symmetry forbids the line. Brackets give the direction of the field that is absorbed. Only the main shares of the kinetic energy are given.", "The values leave out spin–orbit coupling.", "The remaining notes are on the crystal's structure and ground state.", "The gap in r²SCAN is typically 20 to 30% too narrow, by our tests."], "structure": {"cell": {"a": 7.126, "b": 8.267, "c": 9.793, "beta": 103.17}, "sites": [["Hf", "4a", 0, 0, 0], ["As", "8f", 0.1895, 0.364, 0.2012], ["O", "4e", 0, 0.4667, 0.25], ["O", "8f", 0.1037, 0.1882, 0.1315], ["O", "8f", 0.1434, 0.16, 0.6505], ["O", "8f", 0.2411, 0.017, 0.9147]], "relaxed_in": "r²SCAN", "starting_structure": "a guess, made by putting other elements into another crystal's structure, and relaxing or resizing it with learned potentials"}, "values": {"infrared_active_lines": 30, "strongest_line_cm-1": 847, "its_intensity_km_per_mol": 2106, "total_intensity_km_per_mol": 8734, "highest_polar_longitudinal_frequency_cm-1": 1011, "lines": [{"frequency_cm-1": 75, "symmetry": "Ag", "relative_intensity": null, "raman_active": true, "kinetic_energy": "As 51%, O 49%", "motion": "shifts As₂O₇ groups"}, {"frequency_cm-1": 83, "symmetry": "Bu (⊥ b)", "relative_intensity": 0, "raman_active": false, "kinetic_energy": "Hf 50%, O 28%, As 22%"}, {"frequency_cm-1": 83, "symmetry": "Bg", "relative_intensity": null, "raman_active": true, "kinetic_energy": "O 83%, As 17%", "motion": "turns As₂O₇ groups"}, {"frequency_cm-1": 102, "symmetry": "Au (∥ b)", "relative_intensity": 0, "raman_active": false, "kinetic_energy": "Hf 74%, As 18%"}, {"frequency_cm-1": 102, "symmetry": "Bg", "relative_intensity": null, "raman_active": true, "kinetic_energy": "O 52%, As 48%", "motion": "shifts As₂O₇ groups"}, {"frequency_cm-1": 118, "symmetry": "Bu (⊥ b)", "relative_intensity": 1, "raman_active": false, "kinetic_energy": "O 62%, Hf 20%, As 19%"}, {"frequency_cm-1": 119, "symmetry": "Ag", "relative_intensity": null, "raman_active": true, "kinetic_energy": "O 86%", "motion": "bends As₂O₇ groups"}, {"frequency_cm-1": 121, "symmetry": "Au (∥ b)", "relative_intensity": 2, "raman_active": false, "kinetic_energy": "O 42%, As 31%, Hf 28%", "motion": "turns As₂O₇ groups"}, {"frequency_cm-1": 144, "symmetry": "Au (∥ b)", "relative_intensity": 1, "raman_active": false, "kinetic_energy": "O 64%, As 22%", "motion": "bends As₂O₇ groups"}, {"frequency_cm-1": 167, "symmetry": "Bg", "relative_intensity": null, "raman_active": true, "kinetic_energy": "O 53%, As 47%", "motion": "shifts As₂O₇ groups"}, {"frequency_cm-1": 169, "symmetry": "Ag", "relative_intensity": null, "raman_active": true, "kinetic_energy": "O 72%, As 28%", "motion": "bends As₂O₇ groups"}, {"frequency_cm-1": 174, "symmetry": "Au (∥ b)", "relative_intensity": 4, "raman_active": false, "kinetic_energy": "Hf 75%, O 24%"}, {"frequency_cm-1": 174, "symmetry": "Bu (⊥ b)", "relative_intensity": 6, "raman_active": false, "kinetic_energy": "O 64%, Hf 26%"}, {"frequency_cm-1": 182, "symmetry": "Bg", "relative_intensity": null, "raman_active": true, "kinetic_energy": "O 71%, As 29%", "motion": "bends As₂O₇ groups"}, {"frequency_cm-1": 183, "symmetry": "Bu (⊥ b)", "relative_intensity": 7, "raman_active": false, "kinetic_energy": "O 55%, Hf 36%"}, {"frequency_cm-1": 194, "symmetry": "Au (∥ b)", "relative_intensity": 4, "raman_active": false, "kinetic_energy": "O 71%, Hf 20%", "motion": "bends As₂O₇ groups"}, {"frequency_cm-1": 195, "symmetry": "Bu (⊥ b)", "relative_intensity": 3, "raman_active": false, "kinetic_energy": "O 46%, Hf 45%"}, {"frequency_cm-1": 239, "symmetry": "Bu (⊥ b)", "relative_intensity": 26, "raman_active": false, "kinetic_energy": "O 75%"}, {"frequency_cm-1": 249, "symmetry": "Bg", "relative_intensity": null, "raman_active": true, "kinetic_energy": "O 78%, As 22%", "motion": "bends As₂O₇ groups"}, {"frequency_cm-1": 258, "symmetry": "Au (∥ b)", "relative_intensity": 1, "raman_active": false, "kinetic_energy": "O 85%", "motion": "bends As₂O₇ groups"}, {"frequency_cm-1": 263, "symmetry": "Ag", "relative_intensity": null, "raman_active": true, "kinetic_energy": "O 78%, As 22%", "motion": "bends As₂O₇ groups"}, {"frequency_cm-1": 269, "symmetry": "Bu (⊥ b)", "relative_intensity": 24, "raman_active": false, "kinetic_energy": "O 72%, As 26%", "motion": "bends As₂O₇ groups"}, {"frequency_cm-1": 284, "symmetry": "Ag", "relative_intensity": null, "raman_active": true, "kinetic_energy": "O 58%, As 42%", "motion": "bends As₂O₇ groups"}, {"frequency_cm-1": 298, "symmetry": "Au (∥ b)", "relative_intensity": 2, "raman_active": false, "kinetic_energy": "O 50%, As 31%, Hf 18%", "motion": "bends As₂O₇ groups"}, {"frequency_cm-1": 300, "symmetry": "Bu (⊥ b)", "relative_intensity": 13, "raman_active": false, "kinetic_energy": "O 92%", "motion": "bends As₂O₇ groups"}, {"frequency_cm-1": 313, "symmetry": "Bg", "relative_intensity": null, "raman_active": true, "kinetic_energy": "O 87%", "motion": "bends As₂O₇ groups"}, {"frequency_cm-1": 317, "symmetry": "Bg", "relative_intensity": null, "raman_active": true, "kinetic_energy": "O 62%, As 38%", "motion": "bends As₂O₇ groups"}, {"frequency_cm-1": 337, "symmetry": "Au (∥ b)", "relative_intensity": 7, "raman_active": false, "kinetic_energy": "O 85%", "motion": "bends As₂O₇ groups"}, {"frequency_cm-1": 355, "symmetry": "Bu (⊥ b)", "relative_intensity": 6, "raman_active": false, "kinetic_energy": "O 59%, As 28%", "motion": "bends As₂O₇ groups"}, {"frequency_cm-1": 362, "symmetry": "Ag", "relative_intensity": null, "raman_active": true, "kinetic_energy": "O 82%, As 18%", "motion": "bends As₂O₇ groups"}, {"frequency_cm-1": 363, "symmetry": "Bg", "relative_intensity": null, "raman_active": true, "kinetic_energy": "O 90%", "motion": "bends As₂O₇ groups"}, {"frequency_cm-1": 374, "symmetry": "Bu (⊥ b)", "relative_intensity": 7, "raman_active": false, "kinetic_energy": "O 70%, As 24%", "motion": "bends As₂O₇ groups"}, {"frequency_cm-1": 377, "symmetry": "Au (∥ b)", "relative_intensity": 2, "raman_active": false, "kinetic_energy": "O 91%", "motion": "bends As₂O₇ groups"}, {"frequency_cm-1": 398, "symmetry": "Ag", "relative_intensity": null, "raman_active": true, "kinetic_energy": "O 60%, As 40%", "motion": "bends As₂O₇ groups"}, {"frequency_cm-1": 403, "symmetry": "Bg", "relative_intensity": null, "raman_active": true, "kinetic_energy": "O 88%", "motion": "bends As₂O₇ groups"}, {"frequency_cm-1": 409, "symmetry": "Au (∥ b)", "relative_intensity": 0, "raman_active": false, "kinetic_energy": "As 47%, O 44%", "motion": "bends As₂O₇ groups"}, {"frequency_cm-1": 410, "symmetry": "Ag", "relative_intensity": null, "raman_active": true, "kinetic_energy": "O 92%", "motion": "bends As₂O₇ groups"}, {"frequency_cm-1": 429, "symmetry": "Ag", "relative_intensity": null, "raman_active": true, "kinetic_energy": "O 83%, As 17%", "motion": "bends As₂O₇ groups"}, {"frequency_cm-1": 434, "symmetry": "Au (∥ b)", "relative_intensity": 8, "raman_active": false, "kinetic_energy": "O 77%", "motion": "bends As₂O₇ groups"}, {"frequency_cm-1": 459, "symmetry": "Bu (⊥ b)", "relative_intensity": 6, "raman_active": false, "kinetic_energy": "O 75%, As 19%", "motion": "bends As₂O₇ groups"}, {"frequency_cm-1": 478, "symmetry": "Bg", "relative_intensity": null, "raman_active": true, "kinetic_energy": "O 80%, As 20%", "motion": "bends As₂O₇ groups"}, {"frequency_cm-1": 580, "symmetry": "Au (∥ b)", "relative_intensity": 11, "raman_active": false, "kinetic_energy": "O 74%, As 25%", "motion": "stretches As–O symmetrically"}, {"frequency_cm-1": 582, "symmetry": "Ag", "relative_intensity": null, "raman_active": true, "kinetic_energy": "O 75%, As 25%", "motion": "stretches As–O symmetrically"}, {"frequency_cm-1": 773, "symmetry": "Bu (⊥ b)", "relative_intensity": 53, "raman_active": false, "kinetic_energy": "O 90%", "motion": "stretches As–O antisymmetrically"}, {"frequency_cm-1": 779, "symmetry": "Bg", "relative_intensity": null, "raman_active": true, "kinetic_energy": "O 90%", "motion": "stretches As–O antisymmetrically"}, {"frequency_cm-1": 847, "symmetry": "Bu (⊥ b)", "relative_intensity": 100, "raman_active": false, "kinetic_energy": "O 81%, As 19%", "motion": "stretches As–O antisymmetrically"}, {"frequency_cm-1": 856, "symmetry": "Au (∥ b)", "relative_intensity": 4, "raman_active": false, "kinetic_energy": "O 82%, As 18%", "motion": "stretches As–O antisymmetrically"}, {"frequency_cm-1": 863, "symmetry": "Bu (⊥ b)", "relative_intensity": 30, "raman_active": false, "kinetic_energy": "O 82%, As 18%", "motion": "stretches As–O antisymmetrically"}, {"frequency_cm-1": 864, "symmetry": "Au (∥ b)", "relative_intensity": 72, "raman_active": false, "kinetic_energy": "O 83%, As 17%", "motion": "stretches As–O antisymmetrically"}, {"frequency_cm-1": 876, "symmetry": "Ag", "relative_intensity": null, "raman_active": true, "kinetic_energy": "O 83%, As 17%", "motion": "stretches As–O antisymmetrically"}, {"frequency_cm-1": 878, "symmetry": "Bg", "relative_intensity": null, "raman_active": true, "kinetic_energy": "O 84%, As 16%", "motion": "stretches As–O antisymmetrically"}, {"frequency_cm-1": 879, "symmetry": "Ag", "relative_intensity": null, "raman_active": true, "kinetic_energy": "O 85%", "motion": "stretches As–O antisymmetrically"}, {"frequency_cm-1": 923, "symmetry": "Bu (⊥ b)", "relative_intensity": 6, "raman_active": false, "kinetic_energy": "O 99%", "motion": "stretches As–O"}, {"frequency_cm-1": 925, "symmetry": "Bg", "relative_intensity": null, "raman_active": true, "kinetic_energy": "O 97%", "motion": "stretches As–O"}, {"frequency_cm-1": 952, "symmetry": "Au (∥ b)", "relative_intensity": 10, "raman_active": false, "kinetic_energy": "O 95%", "motion": "stretches As–O symmetrically"}, {"frequency_cm-1": 985, "symmetry": "Ag", "relative_intensity": null, "raman_active": true, "kinetic_energy": "O 97%", "motion": "stretches As–O symmetrically"}, {"frequency_cm-1": 1025, "symmetry": "Bg", "relative_intensity": null, "raman_active": true, "kinetic_energy": "O 86%", "motion": "stretches As–O antisymmetrically"}]}, "ground_state": {"method": "r²SCAN", "program": "dft", "energy_above_hull_meV_per_atom": 5, "magnetic_order": "none"}, "notes_on_the_results": {"notes": ["The Born charges, as means over directions and each element's atoms, are 5.72 for Hf, 4.04 for As and −1.97 for O. A line's dipole needn't follow from the mean Born charges, since their principal values run from 3.14 to 4.73 for As and from −4.06 to −1.01 for O.", "The remaining notes are on the crystal's structure and ground state.", "The crystal lies 5 meV per atom above another structure of this formula, one built by analogy with a form of TiAs₂O₇, in space group P2_1/c."]}, "run_times": {"this_property": ["r²SCAN DFPT Γ-point phonons, permittivity and Born charges with their ground state (20 atoms, 45 k-points, further k-points of its own for the field's response): 94 s on 16 vCPUs (Intel Xeon)."]}}